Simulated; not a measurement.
{"material": "P4mm BaTiO₃(100) on I4mm Pb₂ZrTiO₆(110) [perovskite (100)]", "family": "junctions of semiconductors and insulators", "design": {"substrate": "Pb2ZrTiO6", "film": "BaTiO3", "fit": 1}, "method": "One abrupt interface between two stoichiometric slabs in vacuum, at 0 K, with the film strained to the substrate. Indices are on the axes of each space group's standard setting. Each crystal was relaxed beforehand in r²SCAN+rVV10 in VASP. The learned potential PET-MAD ranked its faces and endings, and with D3 chose the arrangement, and but for magnetic metals and some other magnets set the film's thinning and inner displacements and each slab's far face, which DFT holds as they are. r²SCAN+rVV10 in our DFT code (PAW, 480 eV, dipole correction) relaxed up to 6 Å on each side of the interface, and the same atoms of each slab alone, for up to three pairs of endings. The values are those of the pair with the highest work of separation less the cost of its two cuts, which is the potential's less what the bare slabs gain in DFT. Band edges are those of the unstrained bulk crystals in HSE06, plus any spin–orbit shift, lined up by the atoms' potentials in each slab's middle, and followed to the interface along any field there. The spin–orbit shifts of Pb₂ZrTiO₆ are HSE06's own, on that build. They're how far the whole zone's edges move, against the mean potential, when the coupling is turned on. The spin–orbit shifts of BaTiO₃ are from r²SCAN in VASP.", "check_against_measurements": {"summary": "The valence offsets were compared with published measurements on 103 pairs, whatever face was measured, and the conduction offsets on 40, many of them derived from measured gaps. They were 0.91 and 0.93 eV off (root mean square). Half of the valence offsets were within 0.38 eV, but 19 missed by over 1 eV, and the worst by 3.9 eV. Sorted afterwards, those with a face that is said to be made neutral by a partly filled plane, or with a warning of a field, did no better than predicting no change, and those with a gap of over 6 eV were about 1.2 eV off. The work and the dipole are unchecked. About a fifth of the library was added after this comparison: most of its magnets, ordered alloys and semimetals, every crystal of over 24 atoms, and those with Pr, Nd or a noble gas.", "properties": {"valence offset": {"bar": "missed, with a mean error in a change of 0.92 eV, against a bar of 0.35 and 1.76 for predicting no change", "least_change_taken_as_resolved": "0.95 eV"}, "conduction offset": {"bar": "missed, with a mean error in a change of 0.70 eV, against a bar of 0.35 and 1.42 for predicting no change", "least_change_taken_as_resolved": "0.95 eV"}}}, "known_limit": "Our DFT code often warns that a k-mesh, which is shifted off Γ, lacks the crystal's symmetry. For 107 bulk crystals with that warning, the HSE06 gaps were within 0.1 eV of VASP's. Its effect on the slabs is untested.", "warnings": ["Pb₂ZrTiO₆ is a small ordered cell, which stands for a crystal whose mixed atoms are usually disordered. Its gap and band edges may differ from a random one's by a few tenths of an eV.", "Nothing tests how far the two crystals would react in time, or whether this interface could be grown. Other faces, endings or oxygen contents can give very different values."], "caution": "Some of these results are doubtful; see the notes after them.", "substrate": {"formula": "Pb2ZrTiO6", "space_group": "I4mm", "lattice_lengths_A": [5.683, 5.683, 8.287], "face": "(110)", "cells_in_the_ending": 1, "outer_planes_before_relaxing": "ZrTiO₄, Pb₂O₂ at 2.0 Å", "on_the_relaxed_bare_face": "each element's outermost atom lies at a depth of 0.0 Å for O, 0.1 Å for Zr, 0.2 Å for Ti and 1.7 Å for Pb", "hse06_gap_eV": 3.11, "r2scan_rvv10_gap_without_spin_orbit_coupling_eV": 2.58, "spin_orbit_coupling_included": true, "bare_ionisation_energy_eV": 5.82, "bare_electron_affinity_eV": 2.71}, "film": {"formula": "BaTiO3", "space_group": "P4mm", "lattice_lengths_A": [3.976, 3.976, 4.038], "face": "(100)", "cells_in_the_ending": 1, "outer_planes_before_relaxing": "BaO, TiO₂ at 2.0 Å", "on_the_relaxed_bare_face": "each element's outermost atom lies at a depth of 0.0 Å for O, 0.1 Å for Ba and 1.9 Å for Ti", "note": "The lattice lengths are the unstrained crystal's, and the bare levels the strained film's.", "hse06_gap_eV": 3.28, "r2scan_rvv10_gap_without_spin_orbit_coupling_eV": 2.21, "spin_orbit_coupling_included": true, "bare_ionisation_energy_eV": 3.93, "bare_electron_affinity_eV": 0.65}, "fit": "2 cells of BaTiO₃(100) on 1 of Pb₂ZrTiO₆(110), with [011] along [1-11], in 33.3 Å² and 100 atoms; the film is strained by +2.6% and +1.1% in the plane and −0.9% along its normal", "values": {"valence_offset_eV": -0.58, "conduction_offset_eV": -0.4, "work_of_separation_J_per_m2": 2.59, "shortest_distance_across_A": 1.98, "interface_dipole_eV": -2.46, "alignment": "staggered (type II), with the lower conduction edge in BaTiO₃ and the higher valence edge in Pb₂ZrTiO₆"}, "standard_errors": {}, "definitions": {"valence_offset_eV": "The film's valence edge less the substrate's.", "conduction_offset_eV": "The film's conduction edge less the substrate's.", "work_of_separation_J_per_m2": "The energy to part the interface into two relaxed slabs, with the film still strained.", "shortest_distance_across_A": "The shortest distance between an atom of the substrate and one of the film.", "interface_dipole_eV": "How far joining raises the film's levels against the substrate's, from where a common vacuum level puts them."}, "search": ["the learned potential PET-MAD, with D3's dispersion, relaxed 64 placings of 4 pairs of endings, and has a work of separation of 2.60 J/m² for this one", "Pb₂ZrTiO₆ ends, before relaxing and in one cell of its face, in ZrTiO₄, Pb₂O₂ at 2.0 Å", "BaTiO₃ ends, before relaxing and in one cell of its face, in BaO, TiO₂ at 2.0 Å", "Pb₂ZrTiO₆'s indices are on its ordered cell's axes, and its (110) is the (100) face of its parent perovskite"], "other_endings": ["in the same DFT with BaTiO₃ ending in TiO₂, BaO at 2.0 Å, which ranks 0.13 J/m² behind: valence offset −0.75 eV, conduction offset −0.57 eV, dipole +0.72 eV and work of separation 2.46 J/m², with a bare ionisation energy of 7.28 eV for BaTiO₃ and Ti–O nearest across (its joined cell's furthest atom, of Pb, moved 0.38 Å; less sure, for a field in a slab)", "in the same DFT with Pb₂ZrTiO₆ ending in Pb₂O₂, ZrTiO₄ at 2.1 Å and BaTiO₃ ending in TiO₂, BaO at 2.0 Å, which ranks 0.39 J/m² behind: valence offset −0.58 eV, conduction offset −0.40 eV, dipole +1.11 eV and work of separation 2.20 J/m², with a bare ionisation energy of 5.60 eV for Pb₂ZrTiO₆, a bare ionisation energy of 7.28 eV for BaTiO₃ and Ti–O nearest across (its joined cell's furthest atom, of Pb, moved 0.13 Å; less sure, for a field in a slab)"], "bonding": "shortest distance across 1.98 Å (O–Ti, the film's atom first); contacts within 1.17 times their covalent radii and 0.7 Å of both atoms' shortest: O–Ti 3.0 per nm² at 1.98 Å, O–Zr 3.0 per nm² at 2.11 Å, Ba–O 24.0 per nm² at 2.80–3.03 Å", "structure": {"cell_A": [[5.772, 0.0, 0.0], [-0.177, 5.769, 0.0], [0.0, 0.0, 51.2]], "symbols": "O Pb Pb O Zr Ti O O O O O Pb Pb O Zr Ti O O O O O Pb Pb O Zr Ti O O O O O Pb Pb O Zr Ti O O O O O Pb Pb O Zr Ti O O O O Ti O O Ba O Ti O O Ba O Ti O O Ba O Ti O O Ba O Ti O O Ba O Ti O O Ba O Ti O O Ba O Ti O O Ba O Ti O O Ba O Ti O O Ba O", "substrate_atoms": 50, "positions_from_the_learned_potential_A": [[4.8, 1.56, 6.67], [4.1, 3.86, 6.77], [1.29, 1.42, 6.7], [1.71, 3.7, 6.8], [4.5, 1.13, 8.66], [1.47, 4.09, 8.62], [3.43, 2.86, 8.72], [-0.03, 5.16, 8.56], [2.82, 5.53, 8.59], [0.63, 2.26, 8.76], [1.75, 3.92, 10.63], [1.43, 1.33, 10.78], [4.19, 4.09, 10.72], [4.72, 1.11, 10.75], [1.51, 4.14, 12.71], [4.49, 1.24, 12.71], [0.11, 5.5, 12.71], [3.18, 2.52, 12.71], [0.28, 2.45, 12.71], [3.16, 5.42, 12.71], [4.69, 1.05, 14.66], [4.25, 4.28, 14.72], [1.45, 1.39, 14.72], [1.72, 3.93, 14.78], [4.48, 1.25, 16.73], [1.52, 4.12, 16.73], [3.08, 2.61, 16.73], [0.2, 5.4, 16.73], [3.07, 5.33, 16.73], [0.36, 2.53, 16.73], [1.72, 3.93, 18.68], [1.45, 1.39, 18.74], [4.25, 4.28, 18.74], [4.69, 1.05, 18.8], [1.5, 4.14, 20.75], [4.49, 1.24, 20.74], [0.14, 5.52, 20.73], [3.17, 2.5, 20.74], [0.27, 2.46, 20.74], [3.18, 5.4, 20.74], [4.7, 1.06, 22.68], [4.19, 4.24, 22.78], [1.43, 1.4, 22.72], [1.74, 3.91, 22.81], [4.51, 1.21, 24.74], [1.52, 4.1, 24.81], [3.1, 2.6, 24.81], [0.2, 5.4, 24.78], [3.04, 5.36, 24.73], [0.33, 2.58, 24.74], [4.42, 1.18, 44.4], [3.23, 2.5, 44.49], [0.32, 2.63, 44.53], [1.63, 1.17, 42.63], [4.63, 1.14, 42.53], [4.4, 1.19, 40.55], [3.17, 2.52, 40.57], [0.26, 2.62, 40.57], [1.62, 1.18, 38.61], [4.62, 1.14, 38.61], [4.41, 1.19, 36.64], [3.18, 2.53, 36.64], [0.25, 2.62, 36.64], [1.62, 1.18, 34.67], [4.62, 1.14, 34.67], [4.41, 1.19, 32.7], [3.18, 2.53, 32.7], [0.25, 2.62, 32.7], [1.61, 1.18, 30.73], [4.63, 1.14, 30.74], [4.41, 1.18, 28.78], [3.17, 2.52, 28.76], [0.26, 2.62, 28.76], [1.64, 1.18, 26.79], [4.64, 1.13, 26.84], [1.44, 4.07, 44.4], [0.25, 5.39, 44.49], [3.12, 5.51, 44.53], [4.42, 4.06, 42.63], [1.65, 4.03, 42.53], [1.43, 4.07, 40.55], [0.2, 5.4, 40.57], [3.06, 5.51, 40.57], [4.41, 4.06, 38.61], [1.65, 4.03, 38.61], [1.43, 4.07, 36.64], [0.2, 5.41, 36.64], [3.05, 5.5, 36.64], [4.41, 4.06, 34.67], [1.65, 4.03, 34.67], [1.43, 4.07, 32.7], [0.2, 5.41, 32.7], [3.05, 5.5, 32.7], [4.41, 4.06, 30.73], [1.65, 4.03, 30.73], [1.44, 4.07, 28.77], [0.19, 5.41, 28.77], [3.05, 5.5, 28.77], [4.43, 4.06, 26.79], [1.63, 4.04, 26.77]], "relaxed_positions_A": [[4.8, 1.56, 6.67], [4.1, 3.86, 6.77], [1.29, 1.42, 6.7], [1.71, 3.7, 6.8], [4.5, 1.13, 8.66], [1.47, 4.09, 8.62], [3.43, 2.86, 8.72], [-0.03, 5.16, 8.56], [2.82, 5.53, 8.59], [0.63, 2.26, 8.76], [1.75, 3.92, 10.63], [1.43, 1.33, 10.78], [4.19, 4.09, 10.72], [4.72, 1.11, 10.75], [1.51, 4.14, 12.71], [4.49, 1.24, 12.71], [0.11, 5.5, 12.71], [3.18, 2.52, 12.71], [0.28, 2.45, 12.71], [3.16, 5.42, 12.71], [4.69, 1.05, 14.66], [4.25, 4.28, 14.72], [1.45, 1.39, 14.72], [1.72, 3.93, 14.78], [4.48, 1.25, 16.73], [1.52, 4.12, 16.73], [3.08, 2.61, 16.73], [0.2, 5.4, 16.73], [3.07, 5.33, 16.73], [0.36, 2.53, 16.73], [1.72, 3.93, 18.68], [1.45, 1.39, 18.74], [4.25, 4.28, 18.74], [4.69, 1.05, 18.8], [1.5, 4.14, 20.75], [4.49, 1.23, 20.74], [0.13, 5.52, 20.74], [3.17, 2.5, 20.74], [0.27, 2.46, 20.74], [3.17, 5.4, 20.74], [4.7, 1.06, 22.68], [4.2, 4.24, 22.76], [1.44, 1.4, 22.72], [1.74, 3.92, 22.82], [4.51, 1.21, 24.74], [1.52, 4.1, 24.8], [3.09, 2.6, 24.82], [0.2, 5.4, 24.78], [3.03, 5.36, 24.74], [0.32, 2.58, 24.75], [4.42, 1.18, 44.39], [3.23, 2.5, 44.49], [0.32, 2.63, 44.53], [1.63, 1.17, 42.63], [4.63, 1.14, 42.53], [4.41, 1.18, 40.55], [3.17, 2.52, 40.57], [0.26, 2.62, 40.57], [1.62, 1.18, 38.61], [4.63, 1.14, 38.61], [4.41, 1.19, 36.64], [3.18, 2.53, 36.64], [0.26, 2.62, 36.64], [1.62, 1.18, 34.67], [4.63, 1.14, 34.67], [4.41, 1.19, 32.7], [3.18, 2.53, 32.7], [0.26, 2.62, 32.7], [1.62, 1.17, 30.73], [4.63, 1.14, 30.74], [4.42, 1.18, 28.78], [3.17, 2.52, 28.76], [0.26, 2.62, 28.76], [1.64, 1.18, 26.79], [4.64, 1.13, 26.84], [1.45, 4.07, 44.39], [0.26, 5.39, 44.49], [3.12, 5.51, 44.53], [4.43, 4.05, 42.63], [1.66, 4.03, 42.53], [1.43, 4.07, 40.55], [0.2, 5.4, 40.57], [3.06, 5.5, 40.57], [4.42, 4.06, 38.61], [1.65, 4.02, 38.61], [1.44, 4.07, 36.64], [0.2, 5.41, 36.64], [3.06, 5.5, 36.64], [4.42, 4.06, 34.67], [1.65, 4.02, 34.67], [1.44, 4.07, 32.7], [0.2, 5.41, 32.7], [3.06, 5.5, 32.7], [4.42, 4.06, 30.73], [1.65, 4.03, 30.73], [1.44, 4.07, 28.77], [0.2, 5.41, 28.77], [3.05, 5.5, 28.77], [4.43, 4.06, 26.79], [1.63, 4.04, 26.78]], "largest_force_eV_per_A": 0.057}, "notes_on_the_results": {"warnings": ["In the slab of BaTiO₃, the elements' potentials have shifted from the bulk's by amounts that differ by 0.45 eV, and their mean places its edges.", "The comparison with measurements had no search of the whole zone, and took every spin–orbit shift from r²SCAN, so it doesn't test how the edges of Pb₂ZrTiO₆ are found here."]}, "run_times": ["structure search with the learned potential PET-MAD and D3 (100 atoms): 350 s on 16 vCPUs (AMD EPYC).", "r²SCAN+rVV10 potentials and edges of a bulk crystal in our DFT code, 2 runs (5 to 10 atoms): 7 s each on 16 vCPUs (AMD EPYC, Intel Xeon).", "HSE06 band edges of a bulk crystal in our DFT code, 2 runs (5 to 10 atoms): 14 to 39 s each on 16 vCPUs (Intel Xeon).", "r²SCAN+rVV10 relaxation of a slab in our DFT code, 7 runs (50 to 100 atoms): 40 to 384 s each on 16 vCPUs (AMD EPYC).", "r²SCAN+rVV10 single point of a slab in our DFT code, 7 runs (50 to 100 atoms): 22 to 127 s each on 16 vCPUs (AMD EPYC, Intel Xeon).", "HSE06 band edges of Pb₂ZrTiO₆, at listed points and over the zone, in our DFT code (10 atoms): 21 s on 16 vCPUs (AMD EPYC).", "HSE06 band edges of Pb₂ZrTiO₆ over the zone, without and with spin–orbit coupling, each started from r²SCAN, in our DFT code (10 atoms): 351 s on 16 vCPUs (Intel Xeon).", "HSE06 band edges of BaTiO₃, at listed points and over the zone, in our DFT code (5 atoms): 11 s on 16 vCPUs (AMD EPYC)."]}